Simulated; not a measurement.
{"material": "Fd-3m TiW(100) [bcc (100)] on R3m GeTe(11-20)", "family": "metals on semiconductors and insulators", "design": {"substrate": "GeTe", "film": "TiW", "fit": 1}, "method": "One abrupt interface between two stoichiometric slabs in vacuum, at 0 K, with the film strained to the substrate. Indices are on the axes of each space group's standard setting. Each crystal was relaxed beforehand in r²SCAN+rVV10 in VASP. The learned potential PET-MAD ranked its faces and endings, and with D3 chose the arrangement, and but for magnetic metals and some other magnets set the film's thinning and inner displacements and each slab's far face, which DFT holds as they are. r²SCAN+rVV10 in our DFT code (PAW, 480 eV, dipole correction) relaxed up to 6 Å on each side of the interface, and the same atoms of each slab alone, for up to three pairs of endings. The values are those of the pair with the highest work of separation less the cost of its two cuts, which is the potential's less what the bare slabs gain in DFT. Band edges are those of the unstrained bulk crystals in HSE06, plus any spin–orbit shift, lined up by the atoms' potentials in each slab's middle, and followed to the interface along any field there. The spin–orbit shifts of GeTe are HSE06's own, on that build. They're how far the whole zone's edges move, against the mean potential, when the coupling is turned on.", "check_against_measurements": {"summary": "The barriers were compared with published measurements on 249 pairs, whatever face was measured and with a pair's two barriers related by its measured gap, and were 0.45 eV off for electrons and 0.53 for holes (root mean square), with the largest misses on wide gaps. Their differences between two substrates under one metal beat predicting none, though for electrons only narrowly without the gaps of over 5 eV, but those between two metals on one substrate didn't: they were 0.44 eV off against 0.38, though 70% of those measured at 0.2 eV or more had the right sign. The works were compared with those of 62 pairs, mostly from liquid drops on ceramics or glass and then raised by 28% (the median by which the solid metals' calculated surface energies exceed their liquids' measured surface tensions), and were 0.76 J/m² too high on average, most of all on nitrides, SiC and diamond, and their differences were worse than predicting none (1.04 against 0.54 J/m²). The dipole is unchecked. Where two metals' barriers were calculated to differ by 0.65 eV or more, the measured difference was typically a third of that, so a ranking of metals is the calculation's, and may not hold in real contacts. The 25 electron barriers that were calculated at 0.6 eV or less, with 1.5 eV or more for holes, were 0.5 eV too low on average. About a fifth of the library was added after this comparison: most of its magnets, ordered alloys and semimetals, every crystal of over 24 atoms, and those with Pr, Nd or a noble gas. Eleven electron barriers with those metals, seven of them Cr's, were then 0.77 eV off, or 0.43 without Cr on BN, which was 2.2 eV too low. Three more were stopped unfinished.", "properties": {"electron barrier": {"bar": "missed, with an error in a change of substrate of 0.63 eV, against a bar of 0.40 and 1.31 for predicting no change", "least_change_taken_as_resolved": "0.65 eV"}, "hole barrier": {"bar": "missed, with an error in a change of substrate of 0.80 eV, against a bar of 0.40 and 1.71 for predicting no change", "least_change_taken_as_resolved": "0.8 eV"}}, "failed": {"a barrier's change between two metals on one substrate": "an error of 0.44 eV, against a bar of 0.40 and 0.38 for predicting no change", "work of separation": "an error in a change of 1.04 J/m², against a bar of 0.45 and 0.54 for predicting no change"}}, "known_limit": "Against measurements of liquid metals on crystals with a gap, this method's works of separation did worse than predicting no change. They are those of ideal, clean faces, and can be many times the measured ones, above all on diamond, SiC and nitrides. Our DFT code often warns that a k-mesh, which is shifted off Γ, lacks the crystal's symmetry. For 107 bulk crystals with that warning, the HSE06 gaps were within 0.1 eV of VASP's. Its effect on the slabs is untested.", "warnings": ["TiW is a small ordered cell, which stands for a crystal whose mixed atoms are usually disordered.", "Nothing tests how far the two crystals would react in time, or whether this interface could be grown. Other faces, endings or oxygen contents can give very different values."], "caution": "Some of these results are doubtful; see the notes after them.", "substrate": {"formula": "GeTe", "space_group": "R3m", "lattice_lengths_A": [4.177, 4.177, 10.751], "face": "(11-20)", "cells_in_the_ending": 1, "outer_planes_before_relaxing": "GeTe, GeTe at 2.1 Å", "on_the_relaxed_bare_face": "each element's outermost atom lies at a depth of 0.0 Å for Te and 0.2 Å for Ge", "hse06_gap_eV": 0.6, "r2scan_rvv10_gap_without_spin_orbit_coupling_eV": 0.55, "spin_orbit_coupling_included": true, "bare_ionisation_energy_eV": 4.68, "bare_electron_affinity_eV": 4.08}, "film": {"formula": "TiW", "space_group": "Fd-3m", "lattice_lengths_A": [6.341, 6.341, 6.341], "face": "(100)", "cells_in_the_ending": 1, "outer_planes_before_relaxing": "TiW, TiW at 1.6 Å", "on_the_relaxed_bare_face": "each element's outermost atom lies at a depth of 0.0 Å for Ti and 0.2 Å for W", "note": "The lattice lengths are the unstrained crystal's, and the bare levels the strained film's.", "bare_work_function_eV": 3.96}, "fit": "4 cells of TiW(100) on 3 of GeTe(11-20), with [011] along [1-10-1], in 77.8 Å² and 130 atoms; the film is strained by +1.5% and −4.7% in the plane and +2.3% along its normal", "values": {"electron_barrier_eV": 0.54, "hole_barrier_eV": 0.06, "work_of_separation_J_per_m2": 2.97, "shortest_distance_across_A": 2.46, "interface_dipole_eV": -0.66}, "standard_errors": {}, "definitions": {"electron_barrier_eV": "The substrate's conduction edge less the Fermi level.", "hole_barrier_eV": "The Fermi level less the substrate's valence edge.", "work_of_separation_J_per_m2": "The energy to part the interface into two relaxed slabs, with the film still strained.", "shortest_distance_across_A": "The shortest distance between an atom of the substrate and one of the film.", "interface_dipole_eV": "How far joining raises the film's levels against the substrate's, from where a common vacuum level puts them."}, "search": ["the learned potential PET-MAD, with D3's dispersion, relaxed 32 placings, and has a work of separation of 3.17 J/m² for this one", "GeTe ends, before relaxing and in one cell of its face, in GeTe, GeTe at 2.1 Å", "TiW ends, before relaxing and in one cell of its face, in TiW, TiW at 1.6 Å", "TiW's indices are on its ordered cell's axes, and its (100) is the (100) face of its parent bcc"], "other_endings": [], "bonding": "shortest distance across 2.46 Å (Ti–Ge, the film's atom first); contacts within 1.17 times their covalent radii and 0.7 Å of both atoms' shortest: Ti–Ge 10.3 per nm² at 2.46–2.84 Å, W–Ge 9.0 per nm² at 2.54–2.91 Å, Ti–Te 7.7 per nm² at 2.68–2.99 Å, W–Te 9.0 per nm² at 2.86–3.25 Å", "structure": {"cell_A": [[4.32, 0.0, 0.0], [0.843, 18.006, 0.0], [0.0, 0.0, 48.0]], "symbols": "Ge Te Ge Te Ge Te Ge Te Ge Te Ge Te Ge Te Ge Te Ge Te Ge Te Ge Te Ge Te Ge Te Ge Te Ge Te Ge Te Ge Te Ge Te Ge Te Ge Te Ge Te Ge Te Ge Te Ge Te Ge Te Ge Te Ge Te Ge Te Ge Te Ge Te Ge Te Ge Te Ge Te Ti W Ti W Ti W Ti W Ti W Ti W Ti W Ti W Ti W Ti W Ti W Ti W Ti W Ti W Ti W Ti W Ti W Ti W Ti W Ti W Ti W Ti W Ti W Ti W Ti W Ti W Ti W Ti W Ti W Ti W Ti W Ti W", "substrate_atoms": 66, "positions_from_the_learned_potential_A": [[4.3, 6.07, 7.03], [4.1, 2.76, 6.76], [2.08, 2.94, 8.64], [2.08, 5.78, 8.84], [4.51, 6.08, 11.11], [4.14, 2.79, 11.03], [2.28, 2.99, 13.09], [2.13, 5.79, 13.09], [4.58, 5.99, 15.18], [4.15, 2.79, 15.18], [2.28, 2.99, 17.27], [2.13, 5.79, 17.27], [4.58, 5.99, 19.36], [4.15, 2.79, 19.36], [2.28, 2.99, 21.45], [2.13, 5.79, 21.45], [4.48, 5.94, 23.69], [4.15, 2.8, 23.65], [2.25, 3.09, 25.64], [2.15, 5.8, 25.65], [1.91, 5.85, 28.55], [3.96, 3.31, 28.09], [4.58, 12.07, 7.03], [4.39, 8.76, 6.76], [2.36, 8.94, 8.64], [2.36, 11.78, 8.84], [4.79, 12.08, 11.11], [4.42, 8.8, 11.03], [2.56, 8.99, 13.09], [2.41, 11.8, 13.09], [4.86, 11.99, 15.18], [4.43, 8.8, 15.18], [2.56, 8.99, 17.27], [2.41, 11.8, 17.27], [4.86, 11.99, 19.36], [4.43, 8.8, 19.36], [2.56, 8.99, 21.45], [2.41, 11.8, 21.45], [4.76, 11.9, 23.78], [4.42, 8.78, 23.65], [2.47, 9.07, 25.61], [2.44, 11.8, 25.7], [4.4, 12.41, 28.73], [4.16, 8.37, 28.06], [4.02, 0.07, 7.03], [4.67, 14.76, 6.76], [2.64, 14.94, 8.64], [2.65, 17.79, 8.84], [4.23, 0.08, 11.11], [4.7, 14.8, 11.03], [2.84, 14.99, 13.09], [2.7, 17.8, 13.09], [5.14, 17.99, 15.18], [4.71, 14.8, 15.18], [2.84, 14.99, 17.27], [2.7, 17.8, 17.27], [5.14, 17.99, 19.36], [4.71, 14.8, 19.36], [2.84, 14.99, 21.45], [2.7, 17.8, 21.45], [4.99, 17.96, 23.73], [4.76, 14.76, 23.54], [2.64, 15.12, 25.31], [2.66, 17.78, 25.65], [4.61, 17.26, 28.73], [2.36, 14.82, 28.26], [2.34, 14.85, 41.24], [4.39, 12.6, 40.98], [2.23, 12.6, 39.6], [4.49, 14.85, 39.59], [4.39, 12.6, 37.99], [2.33, 14.85, 37.96], [4.49, 14.85, 36.36], [2.23, 12.59, 36.36], [2.34, 14.84, 34.74], [4.39, 12.59, 34.75], [2.23, 12.58, 33.12], [4.5, 14.84, 33.13], [4.4, 12.57, 31.54], [2.35, 14.84, 31.53], [4.51, 14.84, 29.87], [2.24, 12.54, 30.04], [2.13, 10.35, 41.24], [4.18, 8.1, 40.98], [2.02, 8.09, 39.6], [4.28, 10.34, 39.59], [4.17, 8.09, 37.99], [2.12, 10.34, 37.96], [4.28, 10.34, 36.36], [2.02, 8.09, 36.36], [2.13, 10.34, 34.76], [4.18, 8.08, 34.76], [2.02, 8.08, 33.11], [4.29, 10.32, 33.14], [4.18, 8.07, 31.55], [2.13, 10.3, 31.54], [4.3, 10.25, 29.96], [2.04, 8.07, 29.98], [1.92, 5.85, 41.24], [3.97, 3.59, 40.98], [1.81, 3.59, 39.6], [4.07, 5.84, 39.59], [3.96, 3.59, 37.99], [1.91, 5.84, 37.96], [4.07, 5.84, 36.36], [1.81, 3.59, 36.36], [1.91, 5.84, 34.75], [3.96, 3.6, 34.76], [1.8, 3.6, 33.11], [4.07, 5.84, 33.12], [3.96, 3.61, 31.54], [1.91, 5.84, 31.5], [4.07, 5.85, 29.78], [1.82, 3.62, 29.99], [1.71, 1.35, 41.24], [4.6, 17.1, 40.98], [2.44, 17.1, 39.6], [3.86, 1.34, 39.59], [4.6, 17.1, 37.99], [1.7, 1.34, 37.96], [3.86, 1.34, 36.36], [2.44, 17.1, 36.36], [1.7, 1.35, 34.75], [4.6, 17.1, 34.75], [2.44, 17.11, 33.12], [3.86, 1.35, 33.14], [4.61, 17.1, 31.54], [1.7, 1.37, 31.53], [3.86, 1.4, 29.96], [2.46, 17.14, 30.04]], "relaxed_positions_A": [[4.3, 6.07, 7.03], [4.1, 2.76, 6.76], [2.08, 2.94, 8.64], [2.08, 5.78, 8.84], [4.51, 6.08, 11.11], [4.14, 2.79, 11.03], [2.28, 2.99, 13.09], [2.13, 5.79, 13.09], [4.58, 5.99, 15.18], [4.15, 2.79, 15.18], [2.28, 2.99, 17.27], [2.13, 5.79, 17.27], [4.58, 5.99, 19.36], [4.15, 2.79, 19.36], [2.28, 2.99, 21.45], [2.13, 5.79, 21.45], [4.48, 5.95, 23.65], [4.17, 2.8, 23.63], [2.17, 3.07, 25.54], [2.12, 5.79, 25.63], [1.9, 5.84, 28.55], [3.98, 3.38, 28.07], [4.58, 12.07, 7.03], [4.39, 8.76, 6.76], [2.36, 8.94, 8.64], [2.36, 11.78, 8.84], [4.79, 12.08, 11.11], [4.42, 8.8, 11.03], [2.56, 8.99, 13.09], [2.41, 11.8, 13.09], [4.86, 11.99, 15.18], [4.43, 8.8, 15.18], [2.56, 8.99, 17.27], [2.41, 11.8, 17.27], [4.86, 11.99, 19.36], [4.43, 8.8, 19.36], [2.56, 8.99, 21.45], [2.41, 11.8, 21.45], [4.78, 11.92, 23.69], [4.44, 8.79, 23.61], [2.4, 9.1, 25.49], [2.41, 11.78, 25.64], [4.38, 12.39, 28.7], [4.15, 8.3, 28.05], [4.02, 0.07, 7.03], [4.67, 14.76, 6.76], [2.64, 14.94, 8.64], [2.65, 17.79, 8.84], [4.23, 0.08, 11.11], [4.7, 14.8, 11.03], [2.84, 14.99, 13.09], [2.7, 17.8, 13.09], [5.14, 17.99, 15.18], [4.71, 14.8, 15.18], [2.84, 14.99, 17.27], [2.7, 17.8, 17.27], [5.14, 17.99, 19.36], [4.71, 14.8, 19.36], [2.84, 14.99, 21.45], [2.7, 17.8, 21.45], [5.03, 17.94, 23.68], [4.79, 14.78, 23.5], [2.65, 15.1, 25.29], [2.68, 17.75, 25.62], [4.61, 17.28, 28.71], [2.34, 14.83, 28.29], [2.34, 14.84, 41.24], [4.39, 12.59, 40.98], [2.23, 12.59, 39.61], [4.5, 14.84, 39.6], [4.39, 12.59, 38.0], [2.34, 14.84, 37.97], [4.5, 14.84, 36.37], [2.23, 12.59, 36.36], [2.34, 14.84, 34.76], [4.39, 12.59, 34.78], [2.23, 12.59, 33.13], [4.5, 14.84, 33.12], [4.39, 12.58, 31.54], [2.34, 14.84, 31.53], [4.5, 14.84, 29.87], [2.22, 12.49, 30.05], [2.13, 10.34, 41.24], [4.18, 8.09, 40.98], [2.02, 8.09, 39.61], [4.29, 10.34, 39.6], [4.18, 8.09, 38.0], [2.13, 10.34, 37.97], [4.29, 10.34, 36.37], [2.02, 8.09, 36.36], [2.13, 10.32, 34.77], [4.18, 8.08, 34.76], [2.03, 8.07, 33.09], [4.29, 10.31, 33.13], [4.17, 8.07, 31.51], [2.13, 10.32, 31.56], [4.29, 10.21, 29.91], [2.02, 8.13, 29.95], [1.92, 5.84, 41.24], [3.97, 3.59, 40.98], [1.81, 3.59, 39.61], [4.08, 5.84, 39.6], [3.97, 3.59, 38.0], [1.92, 5.84, 37.97], [4.08, 5.84, 36.37], [1.81, 3.59, 36.36], [1.92, 5.84, 34.72], [3.97, 3.59, 34.77], [1.81, 3.6, 33.09], [4.07, 5.84, 33.08], [3.97, 3.61, 31.52], [1.91, 5.84, 31.46], [4.06, 5.84, 29.75], [1.82, 3.56, 29.96], [1.71, 1.34, 41.24], [4.6, 17.09, 40.98], [2.44, 17.09, 39.61], [3.87, 1.34, 39.6], [4.6, 17.09, 38.0], [1.7, 1.34, 37.97], [3.86, 1.34, 36.37], [2.44, 17.09, 36.36], [1.7, 1.35, 34.77], [4.6, 17.09, 34.78], [2.44, 17.09, 33.13], [3.86, 1.36, 33.14], [4.61, 17.1, 31.54], [1.7, 1.36, 31.56], [3.87, 1.45, 29.92], [2.46, 17.19, 30.06]], "largest_force_eV_per_A": 0.027}, "notes_on_the_results": {"warnings": ["The joined cell has rearranged, moving an atom of Te in GeTe by 2.0 Å, and another search could end elsewhere.", "The comparison with measurements had no search of the whole zone, and took every spin–orbit shift from r²SCAN, so it doesn't test how the edges of GeTe are found here."]}, "run_times": ["structure search with the learned potential PET-MAD and D3 (130 atoms): 199 s on 16 vCPUs (Intel Xeon).", "r²SCAN+rVV10 potentials and edges of a bulk crystal in our DFT code (2 atoms): 11 s on 16 vCPUs (AMD EPYC).", "HSE06 band edges of a bulk crystal in our DFT code (2 atoms): 11 s on 16 vCPUs (AMD EPYC).", "r²SCAN+rVV10 relaxation of a slab in our DFT code, 3 runs (64 to 130 atoms): 116 to 736 s each on 16 vCPUs (AMD EPYC, Intel Xeon).", "r²SCAN+rVV10 single point of a slab in our DFT code (130 atoms): 201 s on 60 vCPUs (Intel Xeon).", "r²SCAN+rVV10 single point of a slab in our DFT code, 2 runs (64 to 66 atoms): 94 to 102 s each on 16 vCPUs (AMD EPYC, Intel Xeon).", "HSE06 band edges of GeTe, at listed points and over the zone, in our DFT code (2 atoms): 11 s on 16 vCPUs (AMD EPYC).", "HSE06 band edges of GeTe over the zone, without and with spin–orbit coupling, each started from r²SCAN, in our DFT code (2 atoms): 110 s on 16 vCPUs (Intel Xeon)."]}